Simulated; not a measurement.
{"film": "amorphous Ga–Zn oxide (Ga:Zn = 5:1)", "defect": "a doubly ionised oxygen vacancy", "series": "Oxygen vacancies in whole cells of amorphous In–Ga–Zn oxides, from film to film", "method": "Plane-wave PAW DFT in our DFT code, at the one k-point (¼, ¼, ¼) and at the film's own fixed lattice. r²SCAN found the structures, with the middle of a smooth cutoff at 330 eV in the searches and then at 540 eV. HSE06, DD-PBE0 and HISS are single points at those structures, at 510 eV. DD-PBE0 has 1/ε∞ = 0.309 of exact exchange, by the film's calculated ε∞, and HISS is a double range-separated hybrid. An even number of electrons was relaxed without spin, and then tested for a lower magnetic state in r²SCAN, but not in the hybrids. \"HSE06, relaxed\" has each structure converged again in HSE06. The search alone was at the k-point (½, ½, ½). A site is named by the metals about its O in the perfect film. A vacancy's site is the O's place that is left over when all O are matched to those by the least movement. The vacancy was relaxed at every O, and again with each near O halfway into it. Further starts came from a learned potential, which relaxed nine hard shakes at every O, and annealed the 16 lowest sites for 16 ps at up to 900 K. The neutral vacancy was relaxed at every O and about the lowest ionised forms, with metals drawn together, but had no anneal of its own, which may raise the level. A neutral form counts only if it keeps its electrons, though one that gives them to the conduction band may lie lower. A minimum or a hop wasn't kept if its atoms that move over 0.5 Å (16 or more, for a neutral form) form a chain across the cell, and so join their own images. A glass can relax for good when it's disturbed. So at low or limiting minima the defect was undone and the film relaxed, and any gain of over 0.05 eV was added back there, and at each minimum that is nearer to that film than to the first. That test can miss a gain, so a low site may still owe some of its depth to one. It can also find a gain that a form hadn't taken, which puts that form too high. A vacancy's O was put back in its own place and in other holes, 24 of them for the lowest sites. Hops between those minima were then tried in rounds, the likeliest to carry the flow first, by nudged elastic bands, and each saddle was converged and relaxed down both sides. It gets the lesser of their gains, and lies no lower than either. A converged elastic band also joins its own ends, at its top, and a low one that failed to was run longer, with twice the images. A band can step over a narrow saddle or a gain, or pass through a minimum or a hop that spans the cell, and so may join its ends too low. A minimum's chain across the cell was counted from the first film. But once the search had ended, up to two refused minima of charge +2 were tested further, if they lay over 0.05 eV under the lowest and had no chain as counted from a film that had relaxed for good. Each was kept if it stayed that low after more tests for a gain, and also after allowing for its change against plain vacancies in a cell four times as large. A gain that those tests found was also added back at any kept minimum that is nearer to its film than to every earlier one. The long-range barrier is the top of the lowest way that was found from a site to its own periodic image, over the cell's lowest site, without the zero-point energy. The diffusivity D is that of one defect in equilibrium on the whole periodic network, as the mean of three axes. The search aims at the lowest way in any direction, so D is often that of one channel, which repeats from cell to cell. Rates are from harmonic transition-state theory with quantum modes and no thermal expansion, times Skodje and Truhlar's tunnelling factor for a parabolic barrier. A prefactor is one saddle's rate divided by exp(−barrier/kT), so it includes the zero-point energy, which the barrier leaves out. Every method's rate has r²SCAN's prefactor, in which any other mode within 15 cm⁻¹ of zero counts as 15. The modes are the whole cell's, at the search's settings. A site's share of the time includes its vibrations' free energy, and a rate from the lowest site counts only for that site's share. Only the sites and saddles that matter most were converged at 540 eV, and have their own hybrids and modes. The rest keep the search's energies, moved as those moved on average, though a hybrid can reorder them by a few tenths of an eV. A linear fit of ours, of the hybrids' energies to interatomic distances, then picked any further minima of charge +2 that a hybrid might put under the lowest, and up to three of those were converged too. One was passed over if it lay in another relaxed film, or if its own or a neighbour's undoing showed a gain in r²SCAN, or by that fit one of over half its depth in a hybrid. No value is the fit's. It also picked saddles to converge, where their assumed heights made a hybrid's way across seem too low or too high. A step's free energy is never taken as lower than that of either end. Where unconverged minima more than halved D in that way, the weightiest were converged too. A missed hop would make D too low, and a missed deeper site too high. A real film also has rarer and deeper sites than one cell, and other defects that trap, so fewer defects should move more slowly there. A formation energy has the Fermi level at the same method's conduction edge, with the atoms at rest, counts O from ½O₂ and H from ½H₂, and has Kumagai and Oba's correction for a charge's images, as the mean over the cell's converged structures at that charge. The level is the Fermi level at which the lowest forms that were found at the two charges tie, wherever they lie in the cell. It's counted from that edge, so one in the gap is negative. D is the vacancy's, as the net flow of O that it carries, and not a tracer's. D at the edge is for the Fermi level at the conduction edge, if the ionised vacancy freely becomes the cell's lowest neutral one, which is assumed not to move. That one's hops would raise it, and a lower neutral form would lower it. It leaves out the charge +1, and the change in vibrations between those two. In, Ga and Zn count as bonded to O within 2.65, 2.35 and 2.5 Å, and to H within 2.45, 2.2 and 2.25. A bond to O is broken or made if it passes that by 0.15 Å on both sides.", "film's_making": "The film is modelled by 8 cubic, periodic and stoichiometric cells of 174 atoms, with no surface and no hydrogen of their own. A learned potential cooled each from a melt, at 10 K/ps from 1,900 to 700 K, at no pressure. r²SCAN relaxed the cells to zero pressure, though a cube keeps a shear stress of about 1 GPa, and aged them: it put a vacancy (neutral, and +2) or a proton at each O, or a hydride beside each metal atom, relaxed, undid that and relaxed again, and kept any form that was over 0.04 eV lower with no O–O or metal–metal bond. A wider search can still find lower ones. A sputtered or ALD film isn't made so, and its structure may differ.", "known_errors": "An ionised vacancy's change fills much of so small a cell, so one cell's figures are rough. In six cells of different compositions, r²SCAN's search went on with more starts at every O, about 65% more hops and a longer anneal at 1,000 K. That found a lower way across in three, by 0.10 to 0.32 eV, and moved the barrier by 0.13 eV (root mean square; 9%) and D at 300 °C by 0.9 of a decade. In 12 cells the lowest site and the two weightiest saddles were converged again in a cell eight times as large, in r²SCAN at the lower cutoff and with no new search. The heights of 19 saddles moved by 0.27 eV (root mean square; 19% of the mean barrier), and by up to 0.8, while 5 didn't converge. None of those cells was of lowered density. A minimum that is nearer to several relaxed films than to the first takes the greatest of their gains, which may be too much. At the search's own sites every method takes r²SCAN's gain, which the lowest has in about a third of the cells. Some of a site's depth in a hybrid may be a gain of the film's that r²SCAN lacks. The remaining tests were of single hops in such films. At the full cutoff and with opposite finite differences, 12 hops' r²SCAN prefactors moved by 0.08 of a decade (root mean square; 20%), but the harmonic approximation itself wasn't tested. At the same structures, 31 r²SCAN barriers differed in VASP by 0.05 eV (root mean square; 6%). Against the RPA at the same structures, 36 barriers of defects with H were on average 12% lower in r²SCAN, and 7 to 8% in HSE06 and DD-PBE0, while HISS's scattered by 12%. For 24 of bare vacancies, the root mean square difference was 5% in HSE06 and DD-PBE0, 10% in r²SCAN and 14% in HISS.", "lab_check": "We found no measured barrier or rate that is known to be this defect's, so these values are unchecked. Models of films' anneals and transistors' drift that were built on like calculations have missed their tests against measurements.", "cell": {"name": "cell 7", "atoms": "Ga60 Zn12 O102", "side_Å": 12.86, "film's_density_g/cm³": 5.2, "defects_per_cm³": "5e+20"}, "search": "790 relaxations and 626 tried hops gave 599 minima and 316 saddles that were kept. Of those, 7 sites and 15 tops were converged at 540 eV and kept, which in r²SCAN at 300 °C have 95% of the defect's time and 71% of the resistance. The main ones are given.", "lowest_sites": [{"site": "O 135 (Ga3)", "film's_change": {"furthest_move": "Ga by 1.31 Å", "move_over_0.5_Å": "3 Ga and 6 O", "bonds_broken": "1 Ga–O and 1 Zn–O", "bonds_made": "3 Ga–O"}, "over_the_lowest_eV": {"r²SCAN": 0.0, "HSE06": 0.01, "DD-PBE0": 0.06, "HISS": 0.14, "HSE06, relaxed": 0.01}, "share_of_the_defect's_time_in_r²SCAN": {"100 °C": "87%", "400 °C": "37%"}}, {"site": "O 150 (Ga3)", "film's_change": {"furthest_move": "O by 1.33 Å", "move_over_0.5_Å": "6 O and 3 Ga", "bonds_broken": "2 Ga–O and 1 Zn–O", "bonds_made": "3 Ga–O and 1 Zn–O"}, "over_the_lowest_eV": {"r²SCAN": 0.1, "HSE06": 0.07, "DD-PBE0": 0.09, "HISS": 0.11, "HSE06, relaxed": 0.07}, "share_of_the_defect's_time_in_r²SCAN": {"100 °C": "5%", "400 °C": "13%"}}, {"site": "O 158 (Ga3)", "film's_change": {"furthest_move": "Zn by 1.88 Å", "move_over_0.5_Å": "1 Zn, 6 O and 3 Ga", "bonds_broken": "5 Ga–O and 4 Zn–O", "bonds_made": "7 Ga–O and 2 Zn–O"}, "over_the_lowest_eV": {"r²SCAN": 0.11, "HSE06": 0.0, "DD-PBE0": 0.0, "HISS": 0.07, "HSE06, relaxed": 0.0}, "share_of_the_defect's_time_in_r²SCAN": {"100 °C": "2%", "400 °C": "4%"}}, {"site": "O 135 (Ga3)", "film's_change": {"furthest_move": "Ga by 1.36 Å", "move_over_0.5_Å": "4 Ga and 10 O", "bonds_broken": "3 Ga–O and 1 Zn–O", "bonds_made": "4 Ga–O and 2 Zn–O"}, "over_the_lowest_eV": {"r²SCAN": 0.17, "HSE06": 0.18, "DD-PBE0": 0.21, "HISS": 0.24, "HSE06, relaxed": 0.17}, "share_of_the_defect's_time_in_r²SCAN": {"100 °C": "5%", "400 °C": "30%"}}, {"site": "O 144 (Ga3)", "film's_change": {"furthest_move": "O by 1.47 Å", "move_over_0.5_Å": "11 O, 5 Ga and 2 Zn", "bonds_broken": "9 Ga–O and 3 Zn–O", "bonds_made": "7 Ga–O and 3 Zn–O"}, "over_the_lowest_eV": {"r²SCAN": 0.19, "HSE06": 0.09, "DD-PBE0": 0.04, "HISS": 0.0, "HSE06, relaxed": 0.08}, "share_of_the_defect's_time_in_r²SCAN": {"100 °C": "0%", "400 °C": "3%"}}], "lowest_way_across_in_r²SCAN": {"steps": 17, "sites": "O 168 (Ga3), O 72 (Ga3), O 135 (Ga3), O 150 (Ga3), O 99 (Ga3), O 150 (Ga3), O 173 (Ga3), O 108 (Ga3), O 112 (Ga3), O 108 (Ga3), O 168 (Ga3)"}, "limiting_steps": [{"step": "O moves into the vacancy", "top": "a saddle", "sites": ["Ga3", "Ga3"], "O_moves_Å": 2.57, "film's_change": {"furthest_move": "O by 2.57 Å", "move_over_0.5_Å": "4 O and 2 Ga", "bonds_broken": "5 Ga–O", "bonds_made": "3 Ga–O and 1 Zn–O"}, "moving_O's_metals": "Ga at 1.84 Å (4 O), Ga at 1.85 Å (4 O)", "atoms_within_3.5_Å_of_the_moving_O_xyz": "O 0.00 0.00 0.00; Ga -0.56 1.56 -0.79; Ga 0.80 -1.38 -0.93; Ga 1.40 -0.48 1.98; O 1.76 -1.88 0.58; O -2.07 1.67 0.25; O 1.77 -0.35 -2.08; O -2.30 -1.56 0.36; O 0.95 1.16 2.65; Ga -1.29 -2.01 1.89; O 0.78 2.77 -1.12; O -0.37 -2.49 -1.80; Ga -3.13 0.15 0.42; O -0.04 -1.30 3.01; Ga -2.11 -2.23 -1.39; Ga 3.15 0.49 -1.20; O 2.96 1.71 0.21", "imaginary_wavenumber_cm⁻¹": 50, "over_the_lowest_site_eV": {"r²SCAN": 1.4, "HSE06": 1.34, "DD-PBE0": 1.37, "HISS": 1.38, "HSE06, relaxed": 1.34}, "prefactor_from_r²SCAN's_lowest_site_THz": {"100 °C": 26.0, "200 °C": 31.0, "300 °C": 35.0, "400 °C": 37.0}, "share_of_the_network's_resistance_in_r²SCAN": {"100 °C": "52%", "400 °C": "16%"}, "sets_the_barrier_in": ["r²SCAN"]}, {"step": "the film rearranges about the defect", "top": "a saddle", "sites": ["Ga3"], "O_moves_Å": 1.42, "film's_change": {"furthest_move": "O by 1.91 Å", "move_over_0.5_Å": "5 O and 3 Ga", "bonds_broken": "4 Ga–O", "bonds_made": "4 Ga–O and 1 Zn–O"}, "moving_O's_metals": "Ga at 1.81 Å (4 O), Ga at 1.90 Å (5 O)", "atoms_within_3.5_Å_of_the_moving_O_xyz": "O 0.00 0.00 0.00; Ga 0.21 -0.56 -1.71; Ga -0.11 1.77 0.68; Ga -2.44 -0.09 0.44; Ga 2.48 -0.04 0.61; O -2.03 1.71 0.34; O 1.94 1.56 1.04; O -1.60 -0.78 2.08; O 1.46 -1.92 -1.43; O 0.59 0.84 -2.86; Zn 1.26 -2.82 0.32; O -0.05 1.73 2.59; O 2.26 -1.53 1.56; O -1.17 -1.04 -2.82; O 0.57 3.41 0.16; Ga -0.86 0.30 3.35", "imaginary_wavenumber_cm⁻¹": 195, "over_the_lowest_site_eV": {"r²SCAN": 1.54, "HSE06": 1.62, "DD-PBE0": 1.7, "HISS": 1.85, "HSE06, relaxed": 1.62}, "prefactor_from_r²SCAN's_lowest_site_THz": {"100 °C": 41.0, "200 °C": 39.0, "300 °C": 39.0, "400 °C": 39.0}, "share_of_the_network's_resistance_in_r²SCAN": {"100 °C": "5%", "400 °C": "18%"}}, {"step": "the film rearranges about the defect", "top": "a saddle", "sites": ["Ga3", "Ga3"], "O_moves_Å": 1.2, "film's_change": {"furthest_move": "O by 1.20 Å", "move_over_0.5_Å": "1 O and 1 Zn", "bonds_broken": "1 Ga–O and 1 Zn–O"}, "moving_O's_metals": "Ga at 1.73 Å (4 O), Ga at 1.77 Å (4 O)", "atoms_within_3.5_Å_of_the_moving_O_xyz": "O 0.00 0.00 0.00; Ga -1.64 0.10 0.54; Ga 1.71 -0.47 -0.06; O 0.19 0.72 -2.70; O 2.55 1.12 0.62; O 2.09 -1.85 1.07; O 2.30 -0.89 -1.74; O -1.77 0.12 2.50; O -2.47 -1.67 0.80; O -2.66 1.62 0.12; Ga 1.52 2.43 1.44; O 0.16 1.90 2.58; O -2.66 -0.37 -1.82; Ga -1.30 -0.25 -3.01; Zn -1.23 -3.14 0.08", "imaginary_wavenumber_cm⁻¹": 72, "over_the_lowest_site_eV": {"r²SCAN": 1.26, "HSE06": 1.22, "DD-PBE0": 1.25, "HISS": 1.32, "HSE06, relaxed": 1.22}, "prefactor_from_r²SCAN's_lowest_site_THz": {"100 °C": 6.5, "200 °C": 7.6, "300 °C": 8.3, "400 °C": 8.7}, "share_of_the_network's_resistance_in_r²SCAN": {"100 °C": "3%", "400 °C": "11%"}}, {"step": "the film rearranges about the defect", "top": "a saddle", "sites": ["Ga3Zn"], "O_moves_Å": 1.69, "film's_change": {"furthest_move": "O by 1.69 Å", "move_over_0.5_Å": "9 O and 7 Ga", "bonds_broken": "6 Ga–O and 3 Zn–O", "bonds_made": "4 Ga–O and 2 Zn–O"}, "moving_O's_metals": "Ga at 1.73 Å (4 O), Ga at 1.78 Å (4 O)", "atoms_within_3.5_Å_of_the_moving_O_xyz": "O 0.00 0.00 0.00; Ga 0.61 1.39 -0.83; Ga -0.31 -0.39 1.71; O -2.01 -0.96 1.14; Ga -2.61 -0.17 -0.39; O -1.73 -0.35 -2.01; O 0.96 -2.67 -0.29; O 0.32 1.05 -2.67; O 2.96 -0.27 0.10; O -0.01 2.95 0.41; O -0.05 1.11 2.77; Ga 2.48 -1.78 -0.76; O 0.43 -1.80 2.59; O 2.16 2.30 -1.00", "imaginary_wavenumber_cm⁻¹": 107, "over_the_lowest_site_eV": {"r²SCAN": 1.88, "HSE06": 1.7, "DD-PBE0": 1.64, "HISS": 1.51, "HSE06, relaxed": 1.69}, "prefactor_from_r²SCAN's_lowest_site_THz": {"100 °C": 5.4, "200 °C": 10.0, "300 °C": 14.0, "400 °C": 18.0}, "share_of_the_network's_resistance_in_r²SCAN": {"100 °C": "0%", "400 °C": "0%"}, "sets_the_barrier_in": ["HISS"]}, {"step": "O moves into the vacancy", "top": "a saddle", "sites": ["Ga3", "Ga2Zn"], "O_moves_Å": 1.78, "film's_change": {"furthest_move": "O by 1.78 Å", "move_over_0.5_Å": "5 O and 2 Ga", "bonds_broken": "5 Ga–O and 2 Zn–O", "bonds_made": "6 Ga–O"}, "moving_O's_metals": "Ga at 1.80 Å (4 O), Ga at 1.86 Å (4 O)", "atoms_within_3.5_Å_of_the_moving_O_xyz": "O 0.00 0.00 0.00; Ga 0.52 0.96 -1.43; Ga 0.44 -1.64 0.75; Ga -2.40 -0.76 -0.01; Ga -0.53 0.68 2.37; O -2.08 0.62 1.39; O -1.25 -2.31 0.39; O 0.41 -0.91 2.48; O 1.04 2.56 -0.54; Ga 2.14 1.75 1.12; O 1.55 -0.09 -2.55; O 2.08 -2.19 0.34; O 0.70 2.08 2.27; O -0.71 1.61 -2.65; O 3.26 0.43 -0.01; O -2.95 0.17 -1.52", "imaginary_wavenumber_cm⁻¹": 120, "over_the_lowest_site_eV": {"r²SCAN": 1.38, "HSE06": 1.4, "DD-PBE0": 1.5, "HISS": 1.74, "HSE06, relaxed": 1.39}, "prefactor_from_r²SCAN's_lowest_site_THz": {"100 °C": 890.0, "200 °C": 830.0, "300 °C": 800.0, "400 °C": 780.0}, "share_of_the_network's_resistance_in_r²SCAN": {"100 °C": "0%", "400 °C": "0%"}, "sets_the_barrier_in": ["HSE06", "DD-PBE0", "HSE06, relaxed"]}], "long-range_barrier_eV": {"r²SCAN": 1.4, "HSE06": 1.4, "DD-PBE0": 1.5, "HISS": 1.51, "HSE06, relaxed": 1.39}, "its_range_across_methods": {"eV": 0.12, "percent_of_their_mean": 9}, "that_barrier_plus_the_lowest_site's_formation_energy_eV": {"r²SCAN": 4.71, "HSE06": 5.12, "DD-PBE0": 6.36, "HISS": 6.21, "HSE06, relaxed": 5.16}, "plainly_relaxed_vacancies_over_the_lowest_site_in_r²SCAN_eV": {"least": 0.22, "median": 1.56}, "level_(+2/0)_between_the_lowest_forms,_from_the_conduction_edge_eV": {"r²SCAN": -0.1, "HSE06": -0.38, "DD-PBE0": -0.89, "HISS": -0.68, "HSE06, relaxed": -0.41}, "diffusivity": {"100 °C": {"log10_of_D_in_cm²/s": {"r²SCAN": -19.9, "HSE06": -19.4, "HISS": -21.8, "HSE06, relaxed": -19.4}, "range_in_decades": 2.4, "log10_of_D_at_the_edge": {"r²SCAN": -22.4, "HSE06": -29.2, "DD-PBE0": -43.7, "HISS": -40.0, "HSE06, relaxed": -30.0}}, "200 °C": {"log10_of_D_in_cm²/s": {"r²SCAN": -16.0, "HSE06": -15.7, "DD-PBE0": -16.0, "HISS": -17.3, "HSE06, relaxed": -15.7}, "range_in_decades": 1.7, "log10_of_D_at_the_edge": {"r²SCAN": -17.9, "HSE06": -23.2, "DD-PBE0": -34.6, "HISS": -31.7, "HSE06, relaxed": -23.8}}, "300 °C": {"log10_of_D_in_cm²/s": {"r²SCAN": -13.5, "HSE06": -13.3, "DD-PBE0": -13.5, "HISS": -14.5, "HSE06, relaxed": -13.3}, "range_in_decades": 1.2}, "400 °C": {"log10_of_D_in_cm²/s": {"r²SCAN": -11.8, "HSE06": -11.6, "DD-PBE0": -11.8, "HISS": -12.5, "HSE06, relaxed": -11.7}, "range_in_decades": 0.9, "log10_of_D_at_the_edge": {"r²SCAN": -12.8, "HSE06": -16.6, "DD-PBE0": -24.5, "HISS": -22.5, "HSE06, relaxed": -17.0}}}, "Arrhenius_fit_of_D": {"activation_energy_eV": {"r²SCAN": 1.36, "HSE06": 1.29, "DD-PBE0": 1.33, "HISS": 1.54, "HSE06, relaxed": 1.29}, "log10_of_D0_in_cm²/s": {"r²SCAN": -1.6, "HSE06": -1.9, "DD-PBE0": -1.8, "HISS": -1.0, "HSE06, relaxed": -2.0}}, "notes": ["The defect was undone at 40 minima of charge +2, and the film gained under 0.05 eV at each.", "At 2 of the converged sites and tops the run in relaxed HSE06 failed or moved away, so the HSE06 single point stands in, plus the others' mean change on relaxing."], "run_times": ["rough r²SCAN relaxations of a search, in our DFT code, 120 runs (174 atoms): 34 to 1,608 s each on 4 vCPUs (AMD EPYC, Intel Xeon).", "rough r²SCAN searches for saddles, from guesses or nudged elastic bands, with their descents, in our DFT code, 445 runs (173 atoms): 109 to 5,927 s each on 4 vCPUs (AMD EPYC, Intel Xeon).", "rough r²SCAN searches for saddles, from guesses or nudged elastic bands, with their descents, in our DFT code, 92 runs (173 atoms): 87 to 1,969 s each on 8 vCPUs (AMD EPYC, AMD EPYC 9755, Intel Xeon).", "rough r²SCAN nudged elastic bands with twice the images, and their saddles and descents, in our DFT code, 2 runs (173 atoms): 901 to 1,345 s each on 8 vCPUs (AMD EPYC, AMD EPYC 9755).", "rough r²SCAN searches for saddles, from guesses or nudged elastic bands, with their descents, in our DFT code, 89 runs (173 atoms): 10 to 74 s each on one H100.", "rough r²SCAN searches for saddles, with their descents, in our DFT code, with no result as it stopped with an error: 2 s on one H100.", "rough r²SCAN relaxations of a search, in our DFT code, 13 runs (174 atoms): 9 to 25 s each on one H100.", "r²SCAN relaxation and single point, in our DFT code, 7 runs (173 atoms): 12 to 15 s each on one H100.", "single points in HSE06, DD-PBE0, HISS, with the search for lower states, in our DFT code, 22 runs (173 atoms): 37 to 56 s each on one H100.", "HSE06 relaxation and single point, in our DFT code, 7 runs (173 atoms): 20 to 27 s each on one H100.", "the whole cell's rough r²SCAN force constants, by finite differences, in our DFT code, 22 runs (173 atoms): 114 to 201 s each on one H100.", "r²SCAN saddle search and single point, in our DFT code, 8 runs (173 atoms): 13 to 18 s each on one H100.", "HSE06 saddle search and single point, in our DFT code, 14 runs (173 atoms): 23 to 83 s each on one H100.", "the molecule O₂ in each method, in our DFT code (2 atoms): 44 s on one H200.", "r²SCAN saddle search and single point, in our DFT code, 7 runs (173 atoms): 248 to 420 s each on 8 vCPUs (AMD EPYC, Intel Xeon)."]}